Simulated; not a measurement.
{"series": "Light impurities in HfB₂, at B vacancies", "what_changes": "the guest", "about": "These values are gathered from the members' own records, and the series may have further members that aren't given here. A pair of members is compared in the methods that have both. The methods disagree on it if two put it in opposite orders, each by more than any stated margin, and it's otherwise too close to tell if one is within that margin. Signs are counted likewise. A percentage is null where the mean size is within the margin. Agreement between methods doesn't show that they're right.", "quantities": [{"quantity": "the static solution energy from the guest's element, with the removed atom going to its own pure element, in eV", "methods_and_checks": ["Calculated in VASP, in an ideal crystal, at r²SCAN's structures, which began from learned potentials' searches. The other methods are single points. We found no sound measurement for this sort of guest and host, so these values are unchecked."], "members": [{"member": "H", "note": "The guest's element is taken as H₂ gas.", "r²SCAN": 2.68, "r²SCAN+rVV10": 2.7, "PBEsol": 2.61, "RPBE": 2.64}, {"member": "C", "note": "The guest's element is taken as diamond, which is not its standard state.", "r²SCAN": 2.07, "r²SCAN+rVV10": 2.06, "PBEsol": 1.92, "RPBE": 2.0}, {"member": "N", "note": "The guest's element is taken as N₂ gas.", "r²SCAN": 3.77, "r²SCAN+rVV10": 3.66, "PBEsol": 3.42, "RPBE": 3.98}, {"member": "O", "note": "The guest's element is taken as O₂ gas.", "r²SCAN": 1.82, "r²SCAN+rVV10": 1.77, "PBEsol": 1.86, "RPBE": 2.15}, {"member": "F", "note": "The guest's element is taken as F₂ gas.", "r²SCAN": 2.73, "r²SCAN+rVV10": 2.71, "PBEsol": 3.1, "RPBE": 3.21}, {"member": "Cl", "note": "The guest's element is taken as Cl₂ gas.", "r²SCAN": 9.09, "r²SCAN+rVV10": 8.95, "PBEsol": 8.59, "RPBE": 9.04}], "agreement": {"margin": 0.03, "all methods": {"on_each_member's_sign": {"agree": 6, "disagree": 0}, "on_each_pair's_order": {"agree": 13, "disagree": 1, "too_close_to_tell": 1}}, "r²SCAN+rVV10 against r²SCAN": {"on_each_member's_sign": {"agree": 6, "disagree": 0}, "on_each_pair's_order": {"agree": 14, "disagree": 0, "too_close_to_tell": 1}, "mean_difference": -0.0517, "mean_absolute_difference_as_percent_of_the_mean_size": 1.6, "mean_absolute_difference_in_changes_between_members_as_percent_of_their_mean_size": 2.7}, "PBEsol against r²SCAN": {"on_each_member's_sign": {"agree": 6, "disagree": 0}, "on_each_pair's_order": {"agree": 15, "disagree": 0}, "mean_difference": -0.11, "mean_absolute_difference_as_percent_of_the_mean_size": 6.7, "mean_absolute_difference_in_changes_between_members_as_percent_of_their_mean_size": 13.5}, "RPBE against r²SCAN": {"on_each_member's_sign": {"agree": 6, "disagree": 0}, "on_each_pair's_order": {"agree": 14, "disagree": 1}, "mean_difference": 0.143, "mean_absolute_difference_as_percent_of_the_mean_size": 5.3, "mean_absolute_difference_in_changes_between_members_as_percent_of_their_mean_size": 10.0}}}, {"quantity": "the static binding energy of an interstitial guest to the vacancy, positive where they attract, in eV", "methods_and_checks": ["Calculated in VASP, in an ideal crystal, at r²SCAN's structures, which began from learned potentials' searches. The other methods are single points. We found no sound measurement for this sort of guest and host, so these values are unchecked."], "members": [{"member": "H", "r²SCAN": 1.93, "r²SCAN+rVV10": 1.94, "PBEsol": 1.92, "RPBE": 1.88}, {"member": "C", "r²SCAN": 6.1, "r²SCAN+rVV10": 6.25, "PBEsol": 6.42, "RPBE": 5.73}, {"member": "N", "r²SCAN": 2.8, "r²SCAN+rVV10": 2.91, "PBEsol": 3.14, "RPBE": 2.71}, {"member": "O", "r²SCAN": 2.92, "r²SCAN+rVV10": 2.96, "PBEsol": 3.04, "RPBE": 2.85}, {"member": "F", "r²SCAN": 3.24, "r²SCAN+rVV10": 3.25, "PBEsol": 3.25, "RPBE": 3.12}, {"member": "Cl", "r²SCAN": 6.12, "r²SCAN+rVV10": 6.21, "PBEsol": 6.32, "RPBE": 5.82}], "agreement": {"margin": 0.03, "all methods": {"on_each_member's_sign": {"agree": 6, "disagree": 0}, "on_each_pair's_order": {"agree": 13, "disagree": 2}}, "r²SCAN+rVV10 against r²SCAN": {"on_each_member's_sign": {"agree": 6, "disagree": 0}, "on_each_pair's_order": {"agree": 14, "disagree": 0, "too_close_to_tell": 1}, "mean_difference": 0.0683, "mean_absolute_difference_as_percent_of_the_mean_size": 1.8, "mean_absolute_difference_in_changes_between_members_as_percent_of_their_mean_size": 3.4}, "PBEsol against r²SCAN": {"on_each_member's_sign": {"agree": 6, "disagree": 0}, "on_each_pair's_order": {"agree": 13, "disagree": 1, "too_close_to_tell": 1}, "mean_difference": 0.163, "mean_absolute_difference_as_percent_of_the_mean_size": 4.3, "mean_absolute_difference_in_changes_between_members_as_percent_of_their_mean_size": 8.9}, "RPBE against r²SCAN": {"on_each_member's_sign": {"agree": 6, "disagree": 0}, "on_each_pair's_order": {"agree": 14, "disagree": 0, "too_close_to_tell": 1}, "mean_difference": -0.167, "mean_absolute_difference_as_percent_of_the_mean_size": 4.3, "mean_absolute_difference_in_changes_between_members_as_percent_of_their_mean_size": 7.4}}}]}